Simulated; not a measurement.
{"material": "A monolayer of GeS, of SnS's type, at −2% strain along x (with y held), with 180° walls", "series": ["180° walls in a monolayer of GeS: the strain along x (with y held) changes"], "method": "Plane-wave PAW DFT in VASP, with static nuclei and no spin or spin–orbit coupling, for a free-standing layer. The layer's type of structure is assumed, and it may never have been made in that form. Stripes of the two polarities, with two uncharged walls along the first lattice vector, are relaxed in r²SCAN+rVV10, PBEsol and LDA, each on its own uniform layer's lattice, at 600 eV and 8×1 k-points in the wider cell. The starts aren't shaken, so a wall may be at a minimum or at the top of its barrier to motion, and no reconstruction was searched for. The FFT grids are set by hand, so that compared runs share them, and VASP warns wherever one is under its accurate size.", "definitions": "The layer has two puckered planes, in a rectangular cell of 4 atoms. Its polar shift is the metals' along x (armchair), against the chalcogens that they face across the layer. A wall's energy is half the stripes' over the uniform layer's in the same cell, per length, and is negative if stripes are preferred. It's a lone wall's only where the stripes reach nearly the whole uniform shift. Its width is twice the uniform shift over the steepest gradient between rows, and so can't be much under their spacing.", "known_errors": ["These walls weren't checked against measurements. Their energy follows the depth of the polar well, which differs widely between the methods."], "walls that start on a row with an upper metal, in a period of 6 cells": {"energy_of_a_wall_meV_per_A": {"r²SCAN+rVV10": 214.21, "PBEsol": 42.63, "LDA": 34.92}, "share_of_the_uniform_shift_that_the_stripes_reach": {"r²SCAN+rVV10": 1.06, "PBEsol": 0.68, "LDA": 0.42}, "r²SCAN+rVV10": {"distance_between_walls_A": 10.6, "polar_shift_of_each_row_A": [0.0, 0.56, 0.681, 0.64, 0.681, 0.56, 0.0, -0.56, -0.681, -0.64, -0.681, -0.56], "polar_shift_with_no_walls_A": 0.643}}, "walls that start on a row with an upper metal, in a period of 10 cells": {"energy_of_a_wall_meV_per_A": {"r²SCAN+rVV10": 212.38, "PBEsol": 46.39, "LDA": 40.55}, "width_A": {"r²SCAN+rVV10": 4.2, "PBEsol": 8.0, "LDA": 9.0}, "share_of_the_uniform_shift_that_the_stripes_reach": {"r²SCAN+rVV10": 1.07, "PBEsol": 0.97, "LDA": 0.94}, "r²SCAN+rVV10": {"distance_between_walls_A": 17.7, "polar_shift_of_each_row_A": [0.0, 0.565, 0.686, 0.641, 0.636, 0.64, 0.636, 0.641, 0.686, 0.565, 0.0, -0.565, -0.686, -0.641, -0.636, -0.64, -0.636, -0.641, -0.686, -0.565], "polar_shift_with_no_walls_A": 0.643}}, "walls that start between two rows, in a period of 6 cells": {"energy_of_a_wall_meV_per_A": {"r²SCAN+rVV10": 177.88, "PBEsol": 42.65, "LDA": 34.93}, "share_of_the_uniform_shift_that_the_stripes_reach": {"r²SCAN+rVV10": 1.04, "PBEsol": 0.67, "LDA": 0.41}, "r²SCAN+rVV10": {"distance_between_walls_A": 10.6, "polar_shift_of_each_row_A": [-0.608, 0.608, 0.53, 0.671, 0.671, 0.53, 0.608, -0.608, -0.53, -0.671, -0.671, -0.53], "polar_shift_with_no_walls_A": 0.643}}, "walls that start between two rows, in a period of 10 cells": {"energy_of_a_wall_meV_per_A": {"r²SCAN+rVV10": 176.63, "PBEsol": 46.4, "LDA": 40.53}, "width_A": {"r²SCAN+rVV10": 2.1, "PBEsol": 7.1, "LDA": 8.3}, "share_of_the_uniform_shift_that_the_stripes_reach": {"r²SCAN+rVV10": 1.04, "PBEsol": 0.96, "LDA": 0.94}, "r²SCAN+rVV10": {"distance_between_walls_A": 17.7, "polar_shift_of_each_row_A": [-0.6, 0.6, 0.538, 0.67, 0.641, 0.637, 0.637, 0.641, 0.67, 0.538, 0.6, -0.6, -0.538, -0.67, -0.641, -0.637, -0.637, -0.641, -0.67, -0.538], "polar_shift_with_no_walls_A": 0.643}}, "lower_wall_in_the_wider_stripes": {"r²SCAN+rVV10": "between two rows", "PBEsol": "too close to tell", "LDA": "too close to tell"}, "methods_agree_on_its_energy's_sign": "yes", "r²SCAN+rVV10_structure_of_the_wider_stripes_with_walls_between_two_rows": {"cell_A": [[4.504, 0.0, 0.0], [0.0, 35.3486, 0.0], [0.0, 0.0, 17.0]], "fractional_positions": {"Ge": "0.8770 0.9973 0.5856; 0.7139 0.0527 0.4144; 0.2092 0.1001 0.5716; 0.7280 0.1516 0.4198; 0.2280 0.2001 0.5751; 0.7274 0.2507 0.4225; 0.2274 0.2993 0.5775; 0.7280 0.3499 0.4249; 0.2280 0.3984 0.5802; 0.7092 0.4499 0.4284; 0.2139 0.4973 0.5856; 0.3770 0.5527 0.4144; 0.8817 0.6001 0.5716; 0.3629 0.6516 0.4198; 0.8629 0.7001 0.5751; 0.3636 0.7507 0.4225; 0.8636 0.7993 0.5775; 0.3629 0.8499 0.4249; 0.8629 0.8984 0.5802; 0.3817 0.9499 0.4284", "S": "0.5807 0.0519 0.5480; 0.0102 0.9981 0.4520; 0.5793 0.1501 0.5557; 0.0898 0.1014 0.4342; 0.5859 0.2498 0.5589; 0.0857 0.2010 0.4388; 0.5857 0.3490 0.5612; 0.0859 0.3002 0.4411; 0.5898 0.4486 0.5658; 0.0793 0.3999 0.4443; 0.5102 0.5519 0.5480; 0.0807 0.4981 0.4520; 0.5116 0.6501 0.5557; 0.0011 0.6014 0.4342; 0.5050 0.7498 0.5589; 0.0052 0.7010 0.4388; 0.5052 0.8490 0.5612; 0.0050 0.8002 0.4411; 0.5011 0.9486 0.5658; 0.0116 0.8999 0.4443"}}, "run_times": ["r²SCAN+rVV10 relaxation in VASP, 13 runs (4 to 40 atoms): 582 to 12,134 s each on 32 vCPUs (AMD EPYC, Intel Xeon).", "r²SCAN+rVV10 relaxation in VASP, 3 runs (4 atoms): 236 to 669 s each on 16 vCPUs (AMD EPYC, Intel Xeon).", "PBEsol relaxation in VASP, 3 runs (4 atoms): 173 to 556 s each on 8 vCPUs (AMD EPYC, Intel Xeon).", "PBEsol relaxation in VASP (4 atoms): 306 s on 16 vCPUs (AMD EPYC).", "PBEsol relaxation in VASP, 9 runs (24 to 40 atoms): 310 to 4,296 s each on 32 vCPUs (AMD EPYC, Intel Xeon).", "LDA relaxation in VASP, 3 runs (4 atoms): 105 to 351 s each on 8 vCPUs (AMD EPYC, Intel Xeon).", "LDA relaxation in VASP (4 atoms): 381 s on 16 vCPUs (AMD EPYC).", "LDA relaxation in VASP, 10 runs (24 to 40 atoms): 260 to 4,363 s each on 32 vCPUs (AMD EPYC, Intel Xeon)."]}